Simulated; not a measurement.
{"material": "P4/nmm Ba₂OTe(001) on Ia-3 In₂O₃(100)", "family": "junctions of semiconductors and insulators", "design": {"substrate": "In2O3", "film": "Ba2OTe", "fit": 1}, "method": "One abrupt interface between two stoichiometric slabs in vacuum, at 0 K, with the film strained to the substrate. Indices are on the axes of each space group's standard setting. Each crystal was relaxed beforehand in r²SCAN+rVV10 in VASP. The learned potential PET-MAD ranked its faces and endings, and with D3 chose the arrangement, and but for magnetic metals and some other magnets set the film's thinning and inner displacements and each slab's far face, which DFT holds as they are. r²SCAN+rVV10 in our DFT code (PAW, 480 eV, dipole correction) relaxed up to 6 Å on each side of the interface, and the same atoms of each slab alone, for up to three pairs of endings. The values are those of the pair with the highest work of separation less the cost of its two cuts, which is the potential's less what the bare slabs gain in DFT. That pair's bare substrate is then looked up in a table, made once beforehand, of the slabs that this library's calculations relaxed for the same cut of that face. The lowest in the same cell and on the same k-mesh is taken, unless one on another mesh, or in a smaller cell that tiles this one, is clearly lower. Any with more paired anions is passed over. The table's slab is run as it stands, in this cell and on this k-mesh, and here it's 0.41 J/m² lower than the search's own. So the work of separation, the substrate's bare levels and the dipole are that slab's. The bare film is the search's own, and may not be its lowest. The field that carries the joined cell's band edges to the interface is still fitted with the search's own slab. Band edges are those of the unstrained bulk crystals in HSE06, plus any spin–orbit shift, lined up by the atoms' potentials in each slab's middle, and followed to the interface along any field there. The spin–orbit shifts of In₂O₃ and Ba₂OTe are from r²SCAN in VASP.", "check_against_measurements": {"summary": "The valence offsets were compared with published measurements on 103 pairs, whatever face was measured, and the conduction offsets on 40, many of them derived from measured gaps. They were 0.91 and 0.93 eV off (root mean square). Half of the valence offsets were within 0.38 eV, but 19 missed by over 1 eV, and the worst by 3.9 eV. Sorted afterwards, those with a face that is said to be made neutral by a partly filled plane, or with a warning of a field, did no better than predicting no change, and those with a gap of over 6 eV were about 1.2 eV off. The work and the dipole are unchecked. About a fifth of the library was added after this comparison: most of its magnets, ordered alloys and semimetals, every crystal of over 24 atoms, and those with Pr, Nd or a noble gas.", "properties": {"valence offset": {"bar": "missed, with a mean error in a change of 0.92 eV, against a bar of 0.35 and 1.76 for predicting no change", "least_change_taken_as_resolved": "0.95 eV"}, "conduction offset": {"bar": "missed, with a mean error in a change of 0.70 eV, against a bar of 0.35 and 1.42 for predicting no change", "least_change_taken_as_resolved": "0.95 eV"}}}, "warnings": ["Only those faces of In₂O₃ that have small cells were tried, so it may have one of lower energy.", "Nothing tests how far the two crystals would react in time, or whether this interface could be grown. Other faces, endings or oxygen contents can give very different values."], "caution": "Some of these results are doubtful; see the notes after them.", "substrate": {"formula": "In2O3", "space_group": "Ia-3", "lattice_lengths_A": [10.15, 10.15, 10.15], "face": "(100)", "cells_in_the_ending": 1, "outer_planes_before_relaxing": "O, In₂ at 1.2 Å, In₂ at 1.5 Å, O₇ at 2.4 Å (the cut goes through a plane of O₈, and leaves it partly filled, with O)", "on_the_relaxed_bare_face": "each element's outermost atom lies at a depth of 0.0 Å for O and 1.2 Å for In", "hse06_gap_eV": 2.6, "r2scan_rvv10_gap_without_spin_orbit_coupling_eV": 1.61, "spin_orbit_coupling_included": true, "bare_ionisation_energy_eV": 8.24, "bare_electron_affinity_eV": 5.64}, "film": {"formula": "Ba2OTe", "space_group": "P4/nmm", "lattice_lengths_A": [5.042, 5.042, 9.982], "face": "(001)", "cells_in_the_ending": 1, "outer_planes_before_relaxing": "Ba, Te at 0.4 Å, O at 2.4 Å", "on_the_relaxed_bare_face": "each element's outermost atom lies at a depth of 0.0 Å for Ba, 0.3 Å for Te and 2.4 Å for O", "note": "The lattice lengths are the unstrained crystal's, and the bare levels the strained film's.", "hse06_gap_eV": 2.42, "r2scan_rvv10_gap_without_spin_orbit_coupling_eV": 2.1, "spin_orbit_coupling_included": true, "bare_ionisation_energy_eV": 4.43, "bare_electron_affinity_eV": 2.02}, "fit": "4 cells of Ba₂OTe(001) on 1 of In₂O₃(100), with [010] along [001], in 103.0 Å² and 224 atoms; the film is strained by +0.7% and +0.7% in the plane and +0.0% along its normal", "values": {"valence_offset_eV": 1.82, "conduction_offset_eV": 1.63, "work_of_separation_J_per_m2": 0.65, "shortest_distance_across_A": 2.38, "interface_dipole_eV": -1.99, "alignment": "staggered (type II), with the lower conduction edge in In₂O₃ and the higher valence edge in Ba₂OTe"}, "standard_errors": {"valence_offset_eV": 0.17, "conduction_offset_eV": 0.17, "work_of_separation_J_per_m2": 0.1, "shortest_distance_across_A": 0.14, "interface_dipole_eV": 0.08}, "definitions": {"valence_offset_eV": "The film's valence edge less the substrate's.", "conduction_offset_eV": "The film's conduction edge less the substrate's.", "work_of_separation_J_per_m2": "The energy to part the interface into two relaxed slabs, with the film still strained.", "shortest_distance_across_A": "The shortest distance between an atom of the substrate and one of the film.", "interface_dipole_eV": "How far joining raises the film's levels against the substrate's, from where a common vacuum level puts them.", "standard_errors": "Rough allowances for tied endings or joined cells, a field in a slab, charge in r²SCAN's bands or a semimetal's gap on the k-mesh. They aren't statistical, and leave out the method's own error."}, "search": ["the learned potential PET-MAD, with D3's dispersion, relaxed 32 placings of 2 pairs of endings, and has a work of separation of 1.09 J/m² for this one, against its own bare slabs", "In₂O₃ ends, before relaxing and in one cell of its face, in O, In₂ at 1.2 Å, In₂ at 1.5 Å, O₇ at 2.4 Å (the cut goes through a plane of O₈, and leaves it partly filled, with O)", "Ba₂OTe ends, before relaxing and in one cell of its face, in Ba, Te at 0.4 Å, O at 2.4 Å"], "other_endings": ["with In₂O₃ ending in O₂, In₂ at 1.2 Å, In₂ at 1.5 Å, O₆ at 2.3 Å (the cut goes through a plane of O₈, and leaves it partly filled, with O₂), the search's own cells rank 0.06 J/m² behind in the same DFT, and that pair was taken no further", "another pair of endings ties with the first, in this ranking or in the potential's alone, so its values could have come first"], "bonding": "shortest distance across 2.38 Å (Ba–O, the film's atom first); contacts within 1.17 times their covalent radii and 0.7 Å of both atoms' shortest: Ba–O 7.8 per nm² at 2.38–3.27 Å, Te–In 4.9 per nm² at 2.85–3.14 Å, Ba–In 1.9 per nm² at 3.19–3.27 Å", "structure": {"cell_A": [[10.15, 0.0, 0.0], [0.0, 10.15, 0.0], [0.0, 0.0, 53.76]], "symbols": "O In In In In O O O O O O O O O O O In In In In In In In In O O O O O O O O O O O O In In In In In In In In O O O O O O O O O O O O In In In In In In In In O O O O O O O O O O O O In In In In In In In In O O O O O O O O O O O O In In In In In In In In O O O O O O O O O O O O In In In In In In In In O O O O O O O O O O O O In In In In In In In In O O O O O O O O O O O In In In In O Ba Te O Ba Ba O Te Ba Ba Te O Ba Ba O Te Ba Ba Te O Ba Ba O Te Ba Ba Te O Ba Ba O Te Ba Ba Te O Ba Ba O Te Ba Ba Te O Ba Ba O Te Ba Ba Te O Ba Ba O Te Ba Ba Te O Ba Ba O Te Ba", "substrate_atoms": 160, "positions_from_the_learned_potential_A": [[9.06, 6.18, 7.02], [4.91, 7.55, 8.54], [9.81, 7.58, 8.22], [2.46, 0.05, 8.76], [8.01, 5.12, 8.43], [1.59, 8.31, 8.67], [9.25, 3.57, 9.23], [6.76, 7.0, 8.78], [3.76, 1.6, 9.12], [3.71, 6.11, 9.32], [8.89, 9.05, 9.31], [6.85, 0.97, 9.32], [6.5, 4.15, 9.51], [1.1, 1.17, 9.77], [9.12, 6.37, 9.9], [4.01, 9.01, 9.62], [7.69, 7.78, 10.62], [7.72, 2.53, 10.34], [2.57, 2.4, 10.69], [2.56, 7.49, 10.57], [5.23, 0.53, 10.46], [10.04, 4.73, 10.77], [10.08, 9.92, 10.74], [5.19, 5.23, 10.66], [9.01, 1.28, 11.63], [3.97, 3.8, 11.56], [6.16, 8.99, 11.54], [1.17, 6.22, 11.58], [3.58, 1.02, 11.94], [1.59, 8.98, 11.82], [6.66, 6.25, 11.88], [8.54, 3.94, 12.0], [3.91, 6.59, 12.02], [6.3, 1.67, 12.0], [8.94, 8.68, 12.16], [1.24, 3.5, 11.93], [2.58, 5.07, 12.81], [7.54, 0.09, 12.8], [9.78, 2.54, 13.16], [0.34, 7.61, 13.14], [5.43, 7.64, 13.11], [4.77, 2.49, 13.16], [7.59, 5.09, 13.47], [2.55, 10.12, 13.46], [6.28, 3.51, 14.24], [3.87, 8.58, 14.24], [1.2, 1.57, 14.24], [8.95, 6.64, 14.24], [6.64, 9.04, 14.33], [8.58, 1.11, 14.33], [3.51, 3.96, 14.33], [1.57, 6.19, 14.33], [1.11, 8.95, 14.69], [6.19, 6.28, 14.69], [3.96, 1.2, 14.69], [9.04, 3.87, 14.69], [2.54, 2.54, 15.66], [2.54, 7.61, 15.66], [7.61, 7.61, 15.66], [7.61, 2.54, 15.66], [0.0, 5.42, 15.66], [5.08, 9.81, 15.66], [5.08, 4.73, 15.66], [0.0, 0.34, 15.66], [3.96, 6.28, 16.63], [9.04, 8.95, 16.63], [1.11, 3.87, 16.63], [6.19, 1.2, 16.63], [8.58, 6.19, 17.0], [6.64, 3.96, 17.0], [1.57, 1.11, 17.0], [3.51, 9.04, 17.0], [8.95, 1.57, 17.09], [1.2, 6.64, 17.09], [3.87, 3.51, 17.09], [6.28, 8.58, 17.09], [7.61, 0.0, 17.86], [2.54, 5.08, 17.86], [4.73, 7.61, 18.2], [5.42, 2.54, 18.2], [0.34, 2.54, 18.2], [9.81, 7.61, 18.2], [2.54, 0.0, 18.54], [7.61, 5.08, 18.54], [1.2, 8.58, 19.31], [8.95, 3.51, 19.31], [6.28, 6.64, 19.31], [3.87, 1.57, 19.31], [1.57, 3.96, 19.4], [3.51, 6.19, 19.4], [8.58, 9.04, 19.4], [6.64, 1.11, 19.4], [6.19, 3.87, 19.77], [1.11, 1.2, 19.77], [9.04, 6.28, 19.77], [3.96, 8.95, 19.77], [7.61, 7.61, 20.74], [7.61, 2.54, 20.74], [2.54, 2.54, 20.74], [2.54, 7.61, 20.74], [5.08, 0.34, 20.74], [0.0, 4.73, 20.74], [0.0, 9.81, 20.74], [5.08, 5.42, 20.74], [9.04, 1.2, 21.71], [3.96, 3.87, 21.71], [6.19, 8.95, 21.71], [1.11, 6.28, 21.71], [3.51, 1.11, 22.08], [1.57, 9.04, 22.08], [6.64, 6.19, 22.08], [8.58, 3.96, 22.08], [3.87, 6.64, 22.17], [6.28, 1.57, 22.17], [8.95, 8.58, 22.17], [1.2, 3.51, 22.17], [2.56, 5.05, 22.92], [7.59, 0.03, 22.92], [9.82, 2.53, 23.24], [0.34, 7.58, 23.24], [5.38, 7.65, 23.25], [4.74, 2.54, 23.26], [7.59, 5.1, 23.6], [2.58, 10.08, 23.58], [6.25, 3.58, 24.33], [3.83, 8.52, 24.4], [1.21, 1.48, 24.23], [8.92, 6.67, 24.56], [6.57, 9.15, 24.49], [8.56, 1.14, 24.54], [3.53, 3.94, 24.54], [1.61, 6.17, 24.43], [1.09, 8.82, 24.78], [6.17, 6.38, 24.87], [4.01, 1.16, 24.8], [9.02, 3.9, 24.8], [2.6, 2.4, 25.77], [2.44, 7.58, 25.95], [7.57, 7.8, 25.77], [7.58, 2.64, 25.78], [0.12, 5.32, 25.66], [4.94, 9.74, 25.9], [5.01, 4.89, 25.8], [0.0, 0.2, 25.61], [3.69, 6.05, 26.98], [8.96, 9.08, 26.85], [1.13, 3.69, 26.56], [6.11, 1.29, 26.78], [6.61, 4.15, 26.99], [1.56, 0.85, 26.83], [3.45, 8.98, 27.12], [8.69, 1.9, 27.59], [0.86, 6.52, 27.2], [3.66, 3.18, 27.7], [6.33, 8.53, 27.34], [7.52, 0.11, 27.82], [2.13, 4.96, 28.0], [5.63, 2.86, 28.25], [0.57, 2.03, 28.08], [1.02, 3.58, 29.29], [1.31, 5.63, 46.74], [8.92, 3.09, 46.43], [1.3, 5.63, 44.37], [8.91, 5.62, 43.47], [1.29, 3.09, 43.47], [8.91, 3.09, 42.6], [1.3, 5.62, 40.51], [8.91, 3.09, 40.16], [1.3, 5.62, 36.84], [8.91, 3.09, 36.49], [1.3, 5.62, 34.4], [8.93, 5.71, 33.55], [1.21, 3.08, 33.68], [8.87, 3.1, 32.77], [1.71, 6.0, 30.77], [8.86, 3.28, 30.34], [6.38, 5.63, 46.74], [3.84, 3.09, 46.43], [6.38, 5.63, 44.37], [3.83, 5.62, 43.47], [6.36, 3.09, 43.47], [3.84, 3.09, 42.6], [6.37, 5.62, 40.51], [3.84, 3.09, 40.16], [6.37, 5.62, 36.84], [3.84, 3.09, 36.49], [6.37, 5.62, 34.4], [3.83, 5.62, 33.51], [6.33, 3.11, 33.55], [3.71, 2.99, 32.84], [6.06, 5.14, 30.43], [3.21, 2.84, 30.46], [1.31, 0.55, 46.74], [8.92, 8.17, 46.43], [1.3, 0.55, 44.37], [8.91, 0.55, 43.47], [1.29, 8.16, 43.47], [8.91, 8.16, 42.6], [1.3, 0.55, 40.51], [8.91, 8.16, 40.16], [1.3, 0.55, 36.84], [8.91, 8.16, 36.49], [1.3, 0.55, 34.4], [8.9, 0.44, 33.43], [1.41, 8.19, 33.39], [8.8, 8.01, 32.34], [0.85, 0.37, 30.56], [9.16, 7.77, 29.85], [6.38, 0.55, 46.74], [3.84, 8.17, 46.43], [6.38, 0.55, 44.37], [3.83, 0.55, 43.47], [6.36, 8.16, 43.47], [3.84, 8.16, 42.6], [6.37, 0.55, 40.51], [3.84, 8.16, 40.16], [6.37, 0.55, 36.84], [3.84, 8.16, 36.49], [6.37, 0.55, 34.4], [3.84, 0.5, 33.63], [6.33, 8.12, 33.42], [3.91, 8.2, 32.88], [6.29, 0.75, 30.33], [4.3, 7.92, 29.08]], "relaxed_positions_A": [[9.06, 6.18, 7.02], [4.91, 7.55, 8.54], [9.81, 7.58, 8.22], [2.46, 0.05, 8.76], [8.01, 5.12, 8.43], [1.59, 8.31, 8.67], [9.25, 3.57, 9.23], [6.76, 7.0, 8.78], [3.76, 1.6, 9.12], [3.71, 6.11, 9.32], [8.89, 9.05, 9.31], [6.85, 0.97, 9.32], [6.5, 4.15, 9.51], [1.1, 1.17, 9.77], [9.12, 6.37, 9.9], [4.01, 9.01, 9.62], [7.69, 7.78, 10.62], [7.72, 2.53, 10.34], [2.57, 2.4, 10.69], [2.56, 7.49, 10.57], [5.23, 0.53, 10.46], [10.04, 4.73, 10.77], [10.08, 9.92, 10.74], [5.19, 5.23, 10.66], [9.01, 1.28, 11.63], [3.97, 3.8, 11.56], [6.16, 8.99, 11.54], [1.17, 6.22, 11.58], [3.58, 1.02, 11.94], [1.59, 8.98, 11.82], [6.66, 6.25, 11.88], [8.54, 3.94, 12.0], [3.91, 6.59, 12.02], [6.3, 1.67, 12.0], [8.94, 8.68, 12.16], [1.24, 3.5, 11.93], [2.58, 5.07, 12.81], [7.54, 0.09, 12.8], [9.78, 2.54, 13.16], [0.34, 7.61, 13.14], [5.43, 7.64, 13.11], [4.77, 2.49, 13.16], [7.59, 5.09, 13.47], [2.55, 10.12, 13.46], [6.28, 3.51, 14.24], [3.87, 8.58, 14.24], [1.2, 1.57, 14.24], [8.95, 6.64, 14.24], [6.64, 9.04, 14.33], [8.58, 1.11, 14.33], [3.51, 3.96, 14.33], [1.57, 6.19, 14.33], [1.11, 8.95, 14.69], [6.19, 6.28, 14.69], [3.96, 1.2, 14.69], [9.04, 3.87, 14.69], [2.54, 2.54, 15.66], [2.54, 7.61, 15.66], [7.61, 7.61, 15.66], [7.61, 2.54, 15.66], [0.0, 5.42, 15.66], [5.08, 9.81, 15.66], [5.08, 4.73, 15.66], [0.0, 0.34, 15.66], [3.96, 6.28, 16.63], [9.04, 8.95, 16.63], [1.11, 3.87, 16.63], [6.19, 1.2, 16.63], [8.58, 6.19, 17.0], [6.64, 3.96, 17.0], [1.57, 1.11, 17.0], [3.51, 9.04, 17.0], [8.95, 1.57, 17.09], [1.2, 6.64, 17.09], [3.87, 3.51, 17.09], [6.28, 8.58, 17.09], [7.61, 0.0, 17.86], [2.54, 5.08, 17.86], [4.73, 7.61, 18.2], [5.42, 2.54, 18.2], [0.34, 2.54, 18.2], [9.81, 7.61, 18.2], [2.54, 0.0, 18.54], [7.61, 5.08, 18.54], [1.2, 8.58, 19.31], [8.95, 3.51, 19.31], [6.28, 6.64, 19.31], [3.87, 1.57, 19.31], [1.57, 3.96, 19.4], [3.51, 6.19, 19.4], [8.58, 9.04, 19.4], [6.64, 1.11, 19.4], [6.19, 3.87, 19.77], [1.11, 1.2, 19.77], [9.04, 6.28, 19.77], [3.96, 8.95, 19.77], [7.61, 7.61, 20.74], [7.61, 2.54, 20.74], [2.54, 2.54, 20.74], [2.54, 7.61, 20.74], [5.08, 0.34, 20.74], [0.0, 4.73, 20.74], [0.0, 9.81, 20.74], [5.08, 5.42, 20.74], [9.04, 1.2, 21.71], [3.96, 3.87, 21.71], [6.19, 8.95, 21.71], [1.11, 6.28, 21.71], [3.51, 1.11, 22.08], [1.57, 9.04, 22.08], [6.64, 6.19, 22.08], [8.58, 3.96, 22.08], [3.87, 6.64, 22.17], [6.28, 1.57, 22.17], [8.95, 8.58, 22.17], [1.2, 3.51, 22.17], [2.56, 5.06, 22.93], [7.59, 0.02, 22.93], [9.82, 2.53, 23.25], [0.34, 7.58, 23.25], [5.37, 7.65, 23.28], [4.75, 2.53, 23.28], [7.57, 5.1, 23.62], [2.57, 10.09, 23.6], [6.26, 3.57, 24.33], [3.82, 8.52, 24.41], [1.21, 1.49, 24.23], [8.9, 6.66, 24.55], [6.57, 9.13, 24.48], [8.56, 1.13, 24.52], [3.54, 3.95, 24.53], [1.59, 6.18, 24.42], [1.08, 8.84, 24.79], [6.15, 6.36, 24.88], [4.02, 1.16, 24.8], [9.02, 3.9, 24.78], [2.6, 2.42, 25.76], [2.42, 7.59, 25.97], [7.55, 7.77, 25.79], [7.59, 2.62, 25.77], [0.11, 5.32, 25.66], [4.94, 9.74, 25.92], [4.99, 4.87, 25.86], [-0.01, 0.21, 25.65], [3.67, 6.07, 26.98], [8.95, 9.05, 26.84], [1.13, 3.7, 26.56], [6.13, 1.3, 26.78], [6.68, 4.16, 26.98], [1.6, 0.84, 26.81], [3.44, 8.98, 27.14], [8.77, 1.82, 27.51], [0.84, 6.52, 27.2], [3.75, 3.26, 27.59], [6.3, 8.54, 27.33], [7.52, 0.09, 27.82], [2.13, 4.97, 27.99], [5.69, 2.89, 28.26], [0.62, 1.96, 28.14], [1.09, 3.56, 29.27], [1.33, 5.65, 46.75], [8.94, 3.11, 46.44], [1.33, 5.65, 44.38], [8.93, 5.64, 43.48], [1.32, 3.11, 43.49], [8.94, 3.1, 42.61], [1.32, 5.64, 40.52], [8.94, 3.1, 40.17], [1.32, 5.64, 36.85], [8.94, 3.1, 36.5], [1.33, 5.64, 34.41], [8.95, 5.73, 33.57], [1.24, 3.1, 33.7], [8.89, 3.11, 32.75], [1.68, 6.0, 30.78], [8.93, 3.34, 30.35], [6.41, 5.65, 46.75], [3.87, 3.11, 46.44], [6.41, 5.65, 44.38], [3.86, 5.64, 43.48], [6.39, 3.11, 43.49], [3.86, 3.1, 42.61], [6.4, 5.64, 40.52], [3.86, 3.1, 40.17], [6.4, 5.64, 36.85], [3.86, 3.1, 36.5], [6.4, 5.64, 34.41], [3.85, 5.64, 33.5], [6.36, 3.12, 33.58], [3.73, 2.99, 32.81], [6.09, 5.16, 30.39], [3.27, 2.87, 30.45], [1.33, 0.57, 46.75], [8.94, 8.18, 46.44], [1.33, 0.57, 44.38], [8.93, 0.57, 43.48], [1.32, 8.18, 43.49], [8.94, 8.18, 42.61], [1.32, 0.57, 40.52], [8.94, 8.18, 40.17], [1.32, 0.57, 36.85], [8.94, 8.18, 36.5], [1.33, 0.57, 34.41], [8.93, 0.45, 33.44], [1.44, 8.19, 33.4], [8.81, 8.03, 32.34], [0.95, 0.34, 30.57], [9.16, 7.79, 29.85], [6.41, 0.57, 46.75], [3.87, 8.18, 46.44], [6.41, 0.57, 44.38], [3.86, 0.57, 43.48], [6.39, 8.18, 43.49], [3.86, 8.18, 42.61], [6.4, 0.57, 40.52], [3.86, 8.18, 40.17], [6.4, 0.57, 36.85], [3.86, 8.18, 36.5], [6.4, 0.57, 34.41], [3.86, 0.51, 33.64], [6.35, 8.14, 33.45], [3.94, 8.21, 32.8], [6.35, 0.76, 30.33], [4.24, 7.97, 29.15]], "largest_force_eV_per_A": 0.068}, "notes_on_the_results": {"warnings": ["Alone, the slab of In₂O₃ has states deep in its gap, as a face that isn't fully reconstructed does. Its bare levels, the dipole and the work may therefore be far from a real surface's, and so may the line-up where the crystals hardly bond.", "The crystals have begun to react or mix, and the values include that. These atoms have lost at least half of their shortest bonds to their own crystal, and are bonded to the other: 1 Ba of Ba₂OTe (from O to O).", "Alone, the slab of In₂O₃ has rearranged, moving an atom of O by 2.9 Å. Its bare levels are that slab's, and the work is measured against it.", "The method joins the film to the table's slab again only where under 0.5 J/m² of work is left, so this joined cell is the search's own, and may not be the lowest. A lower one would have a higher work, and could have another line-up and dipole.", "The comparison with measurements had each search's own bare slabs and joined cell, so it doesn't test a work that is found this way."]}, "run_times": ["structure search with the learned potential PET-MAD and D3 (224 atoms): 876 s on 16 vCPUs (AMD EPYC).", "r²SCAN+rVV10 potentials and edges of a bulk crystal in our DFT code, 2 runs (8 to 40 atoms): 6 to 42 s each on 16 vCPUs (AMD EPYC, Intel Xeon).", "HSE06 band edges of a bulk crystal in our DFT code (40 atoms): 15 s on 60 vCPUs (AMD EPYC).", "HSE06 band edges of a bulk crystal in our DFT code (8 atoms): 8 s on 16 vCPUs (AMD EPYC).", "r²SCAN+rVV10 relaxation of a slab in our DFT code, 5 runs (64 to 224 atoms): 52 to 843 s each on 16 vCPUs (AMD EPYC, Intel Xeon).", "r²SCAN+rVV10 single point of a slab in our DFT code, 5 runs (64 to 224 atoms): 47 to 318 s each on 16 vCPUs (AMD EPYC, Intel Xeon).", "r²SCAN+rVV10 single point of the table's slab in our DFT code (160 atoms): 185 s on 16 vCPUs (Intel Xeon).", "HSE06 band edges of In₂O₃, at listed points and over the zone, in our DFT code (40 atoms): 23 s on 16 vCPUs (Intel Xeon).", "HSE06 band edges of Ba₂OTe, at listed points and over the zone, in our DFT code (8 atoms): 12 s on 16 vCPUs (Intel Xeon)."]}